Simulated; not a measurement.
{"material": "Pnma YScO₃(001) on Amm2 KNbO₃(010)", "family": "junctions of semiconductors and insulators", "design": {"substrate": "KNbO3", "film": "YScO3", "fit": 1}, "method": "One abrupt interface between two stoichiometric slabs in vacuum, at 0 K, with the film strained to the substrate. Indices are on the axes of each space group's standard setting. Each crystal was relaxed beforehand in r²SCAN+rVV10 in VASP. The learned potential PET-MAD ranked its faces and endings, and with D3 chose the arrangement, and but for magnetic metals and some other magnets set the film's thinning and inner displacements and each slab's far face, which DFT holds as they are. r²SCAN+rVV10 in our DFT code (PAW, 480 eV, dipole correction) relaxed up to 6 Å on each side of the interface, and the same atoms of each slab alone, for up to three pairs of endings. The values are those of the pair with the highest work of separation less the cost of its two cuts, which is the potential's less what the bare slabs gain in DFT. Band edges are those of the unstrained bulk crystals in HSE06, plus any spin–orbit shift from r²SCAN in VASP, lined up by the atoms' potentials in each slab's middle, and followed to the interface along any field there.", "check_against_measurements": {"summary": "The valence offsets were compared with published measurements on 103 pairs, whatever face was measured, and the conduction offsets on 40, many of them derived from measured gaps. They were 0.91 and 0.93 eV off (root mean square). Half of the valence offsets were within 0.38 eV, but 19 missed by over 1 eV, and the worst by 3.9 eV. Sorted afterwards, those with a face that is said to be made neutral by a partly filled plane, or with a warning of a field, did no better than predicting no change, and those with a gap of over 6 eV were about 1.2 eV off. The work and the dipole are unchecked. About a fifth of the library was added after this comparison: most of its magnets, ordered alloys and semimetals, every crystal of over 24 atoms, and those with Pr, Nd or a noble gas.", "properties": {"valence offset": {"bar": "missed, with a mean error in a change of 0.92 eV, against a bar of 0.35 and 1.76 for predicting no change", "least_change_taken_as_resolved": "0.95 eV"}, "conduction offset": {"bar": "missed, with a mean error in a change of 0.70 eV, against a bar of 0.35 and 1.42 for predicting no change", "least_change_taken_as_resolved": "0.95 eV"}}}, "warnings": ["Nothing tests how far the two crystals would react in time, or whether this interface could be grown. Other faces, endings or oxygen contents can give very different values."], "caution": "Some of these results are doubtful; see the notes after them.", "substrate": {"formula": "KNbO3", "space_group": "Amm2", "lattice_lengths_A": [3.965, 5.683, 5.701], "face": "(010)", "cells_in_the_ending": 1, "outer_planes_before_relaxing": "O, KNbO at 1.4 Å, O₂ at 2.8 Å (the cut goes through a plane of O₂, and leaves it partly filled, with O)", "on_the_relaxed_bare_face": "each element's outermost atom lies at a depth of 0.0 Å for O, 0.9 Å for K and 1.4 Å for Nb", "hse06_gap_eV": 3.29, "r2scan_rvv10_gap_without_spin_orbit_coupling_eV": 2.38, "spin_orbit_coupling_included": true, "bare_ionisation_energy_eV": 7.58, "bare_electron_affinity_eV": 4.29}, "film": {"formula": "YScO3", "space_group": "Pnma", "lattice_lengths_A": [5.715, 7.888, 5.417], "face": "(001)", "cells_in_the_ending": 1, "outer_planes_before_relaxing": "O₂, O at 0.3 Å, Y₂Sc₂ at 1.0 Å, O at 1.7 Å", "on_the_relaxed_bare_face": "each element's outermost atom lies at a depth of 0.0 Å for O, 0.7 Å for Y and 0.8 Å for Sc", "note": "The lattice lengths are the unstrained crystal's, and the bare levels the strained film's.", "hse06_gap_eV": 6.3, "r2scan_rvv10_gap_without_spin_orbit_coupling_eV": 5.03, "spin_orbit_coupling_included": true, "bare_ionisation_energy_eV": 6.73, "bare_electron_affinity_eV": 0.43}, "fit": "1 cell of YScO₃(001) on 2 of KNbO₃(010), with [100] along [001], in 45.2 Å² and 140 atoms; the film is strained by +0.5% and −0.2% in the plane and +0.0% along its normal", "values": {"valence_offset_eV": 0.51, "conduction_offset_eV": 3.52, "work_of_separation_J_per_m2": 2.59, "shortest_distance_across_A": 2.05, "interface_dipole_eV": -0.34, "alignment": "staggered (type II), with the lower conduction edge in KNbO₃ and the higher valence edge in YScO₃"}, "standard_errors": {}, "definitions": {"valence_offset_eV": "The film's valence edge less the substrate's.", "conduction_offset_eV": "The film's conduction edge less the substrate's.", "work_of_separation_J_per_m2": "The energy to part the interface into two relaxed slabs, with the film still strained.", "shortest_distance_across_A": "The shortest distance between an atom of the substrate and one of the film.", "interface_dipole_eV": "How far joining raises the film's levels against the substrate's, from where a common vacuum level puts them."}, "search": ["the learned potential PET-MAD, with D3's dispersion, relaxed 32 placings, and has a work of separation of 2.63 J/m² for this one", "KNbO₃ ends, before relaxing and in one cell of its face, in O, KNbO at 1.4 Å, O₂ at 2.8 Å (the cut goes through a plane of O₂, and leaves it partly filled, with O)", "YScO₃ ends, before relaxing and in one cell of its face, in O₂, O at 0.3 Å, Y₂Sc₂ at 1.0 Å, O at 1.7 Å"], "other_endings": [], "bonding": "shortest distance across 2.05 Å (O–Nb, the film's atom first); contacts within 1.17 times their covalent radii and 0.7 Å of both atoms' shortest: O–Nb 4.4 per nm² at 2.05 Å, Sc–O 4.4 per nm² at 2.10 Å, Y–O 8.8 per nm² at 2.43–2.91 Å, O–K 2.2 per nm² at 2.50 Å", "structure": {"cell_A": [[0.0, 5.701, 0.0], [-7.931, 0.0, 0.0], [0.0, 0.0, 51.2]], "symbols": "O K Nb O O O K Nb O O O K Nb O O O K Nb O O O K Nb O O O K Nb O O O K Nb O O O K Nb O O O K Nb O O O K Nb O O O K Nb O O O K Nb O O O K Nb O O O K Nb O O O O O Y Sc Sc Y O O O O O O Y Sc Sc Y O O O O O O Y Sc Sc Y O O O O O O Y Sc Sc Y O O O O O O Y Sc Sc Y O O O O O O Y Sc Sc Y O O O O O O Y Sc Sc Y O O O", "substrate_atoms": 70, "positions_from_the_learned_potential_A": [[-1.98, 1.57, 6.55], [-3.96, 0.03, 7.52], [-1.98, 2.7, 7.91], [-3.97, 3.1, 7.81], [-1.98, 1.57, 9.34], [-1.98, 4.51, 9.14], [-3.96, 2.86, 10.7], [-1.97, 5.6, 10.65], [-3.97, 0.09, 10.68], [-1.98, 4.35, 12.07], [-1.98, 1.5, 12.09], [-3.97, 5.68, 13.5], [-1.98, 2.76, 13.5], [-3.97, 2.94, 13.5], [-1.98, 1.5, 14.91], [-1.98, 4.35, 14.94], [-3.97, 2.83, 16.34], [-1.98, 5.61, 16.34], [-3.97, 0.09, 16.34], [-1.98, 4.35, 17.75], [-1.98, 1.5, 17.78], [-3.97, 5.68, 19.19], [-1.98, 2.76, 19.19], [-3.97, 2.94, 19.19], [-1.96, 1.5, 20.6], [-1.96, 4.36, 20.66], [-3.97, 2.87, 22.0], [-2.05, 5.63, 22.03], [-3.96, 0.1, 21.97], [-2.08, 4.41, 23.51], [-2.09, 1.56, 23.43], [-3.96, 0.07, 24.81], [-1.92, 2.79, 24.88], [-3.97, 2.9, 25.3], [-1.61, 1.4, 26.12], [-5.95, 1.57, 6.55], [-7.93, 0.03, 7.52], [-5.95, 2.7, 7.91], [-0.0, 3.1, 7.81], [-5.95, 1.57, 9.34], [-5.95, 4.51, 9.14], [-7.93, 2.86, 10.7], [-5.93, 5.6, 10.65], [-0.0, 0.09, 10.68], [-5.95, 4.35, 12.07], [-5.95, 1.5, 12.09], [0.0, 5.68, 13.5], [-5.95, 2.76, 13.5], [0.0, 2.94, 13.5], [-5.95, 1.5, 14.91], [-5.95, 4.35, 14.94], [0.0, 2.83, 16.34], [-5.95, 5.61, 16.34], [0.0, 0.09, 16.34], [-5.95, 4.35, 17.75], [-5.95, 1.5, 17.78], [0.0, 5.68, 19.19], [-5.95, 2.76, 19.19], [0.0, 2.94, 19.19], [-5.96, 1.5, 20.6], [-5.96, 4.36, 20.66], [-0.01, 2.85, 22.01], [-5.99, 5.63, 22.04], [-7.92, 0.09, 22.1], [-5.85, 4.4, 23.51], [-5.84, 1.57, 23.43], [-0.0, 5.62, 24.79], [-5.96, 2.79, 24.89], [-0.0, 3.0, 24.68], [-6.32, 1.4, 26.11], [-2.16, 2.18, 44.65], [-5.76, 2.18, 44.65], [-7.92, 0.42, 44.39], [-3.96, 3.16, 43.92], [-5.99, 0.32, 43.87], [-1.93, 0.32, 43.87], [-7.92, 2.69, 43.86], [-3.96, 5.43, 43.6], [-1.43, 4.15, 42.79], [-6.49, 4.16, 42.79], [-1.54, 1.19, 42.12], [-6.4, 1.2, 42.12], [-3.96, 2.62, 41.84], [-7.93, 5.45, 41.33], [-5.96, 2.99, 41.16], [-1.96, 2.99, 41.16], [-3.96, 0.47, 41.05], [-7.93, 3.29, 40.46], [-2.55, 4.7, 40.12], [-5.36, 4.7, 40.12], [-2.51, 1.84, 39.5], [-5.4, 1.85, 39.5], [-7.93, 0.42, 39.17], [-3.96, 3.3, 38.57], [-5.94, 0.1, 38.47], [-1.98, 0.1, 38.47], [-0.0, 2.6, 38.36], [-3.96, 5.47, 37.77], [-1.45, 4.06, 37.44], [-6.49, 4.05, 37.44], [-1.45, 1.21, 36.79], [-6.49, 1.2, 36.79], [-3.96, 2.62, 36.46], [-0.0, 5.45, 35.87], [-5.94, 2.95, 35.76], [-1.98, 2.95, 35.76], [-3.96, 0.45, 35.66], [-7.93, 3.27, 35.06], [-2.51, 4.7, 34.73], [-5.4, 4.7, 34.73], [-2.51, 1.84, 34.08], [-5.4, 1.85, 34.08], [-7.93, 0.42, 33.75], [-3.96, 3.3, 33.16], [-5.94, 0.1, 33.05], [-1.98, 0.1, 33.05], [-0.0, 2.6, 32.95], [-3.96, 5.47, 32.35], [-1.45, 4.06, 32.03], [-6.49, 4.05, 32.03], [-1.41, 1.22, 31.41], [-6.5, 1.22, 31.4], [-3.96, 2.62, 31.06], [-7.93, 5.43, 30.44], [-5.94, 2.94, 30.36], [-1.98, 2.94, 30.36], [-3.97, 0.45, 30.2], [-7.93, 3.26, 29.62], [-2.41, 4.73, 29.42], [-5.53, 4.74, 29.42], [-2.53, 1.86, 28.7], [-5.4, 1.86, 28.7], [-7.93, 0.43, 28.28], [-3.96, 3.27, 27.65], [-5.93, 0.08, 27.69], [-2.0, 0.08, 27.69], [-7.93, 2.63, 27.52], [-3.97, 5.47, 27.31], [-1.71, 3.97, 26.59], [-6.23, 3.97, 26.58]], "relaxed_positions_A": [[-1.98, 1.57, 6.55], [-3.96, 0.03, 7.52], [-1.98, 2.7, 7.91], [-3.97, 3.1, 7.81], [-1.98, 1.57, 9.34], [-1.98, 4.51, 9.14], [-3.96, 2.86, 10.7], [-1.97, 5.6, 10.65], [-3.97, 0.09, 10.68], [-1.98, 4.35, 12.07], [-1.98, 1.5, 12.09], [-3.97, 5.68, 13.5], [-1.98, 2.76, 13.5], [-3.97, 2.94, 13.5], [-1.98, 1.5, 14.91], [-1.98, 4.35, 14.94], [-3.97, 2.83, 16.34], [-1.98, 5.61, 16.34], [-3.97, 0.09, 16.34], [-1.98, 4.35, 17.75], [-1.98, 1.5, 17.78], [-3.97, 5.68, 19.19], [-1.98, 2.76, 19.19], [-3.97, 2.94, 19.19], [-1.96, 1.49, 20.58], [-1.96, 4.35, 20.64], [-3.98, 2.85, 22.0], [-2.05, 5.62, 22.04], [-3.96, 0.08, 21.96], [-2.08, 4.38, 23.49], [-2.08, 1.54, 23.41], [-3.97, 0.04, 24.79], [-1.95, 2.77, 24.89], [-3.96, 2.88, 25.27], [-1.61, 1.38, 26.1], [-5.95, 1.57, 6.55], [-7.93, 0.03, 7.52], [-5.95, 2.7, 7.91], [-0.0, 3.1, 7.81], [-5.95, 1.57, 9.34], [-5.95, 4.51, 9.14], [-7.93, 2.86, 10.7], [-5.93, 5.6, 10.65], [-0.0, 0.09, 10.68], [-5.95, 4.35, 12.07], [-5.95, 1.5, 12.09], [0.0, 5.68, 13.5], [-5.95, 2.76, 13.5], [0.0, 2.94, 13.5], [-5.95, 1.5, 14.91], [-5.95, 4.35, 14.94], [0.0, 2.83, 16.34], [-5.95, 5.61, 16.34], [0.0, 0.09, 16.34], [-5.95, 4.35, 17.75], [-5.95, 1.5, 17.78], [0.0, 5.68, 19.19], [-5.95, 2.76, 19.19], [0.0, 2.94, 19.19], [-5.96, 1.49, 20.58], [-5.96, 4.35, 20.64], [-0.01, 2.83, 22.0], [-5.99, 5.63, 22.04], [-7.92, 0.07, 22.09], [-5.85, 4.38, 23.49], [-5.84, 1.53, 23.41], [-0.01, 5.59, 24.79], [-5.99, 2.77, 24.88], [0.0, 2.97, 24.64], [-6.32, 1.37, 26.1], [-2.16, 2.16, 44.64], [-5.76, 2.16, 44.64], [-7.93, 0.39, 44.38], [-3.96, 3.13, 43.91], [-5.99, 0.29, 43.86], [-1.93, 0.29, 43.87], [-7.92, 2.66, 43.85], [-3.96, 5.41, 43.6], [-1.43, 4.13, 42.79], [-6.5, 4.13, 42.79], [-1.54, 1.16, 42.11], [-6.4, 1.17, 42.12], [-3.96, 2.59, 41.83], [-7.93, 5.42, 41.33], [-5.96, 2.97, 41.16], [-1.96, 2.96, 41.16], [-3.96, 0.45, 41.05], [-7.93, 3.26, 40.46], [-2.56, 4.67, 40.12], [-5.37, 4.67, 40.12], [-2.51, 1.82, 39.49], [-5.4, 1.82, 39.49], [-7.93, 0.4, 39.16], [-3.96, 3.28, 38.57], [-5.95, 0.07, 38.46], [-1.98, 0.07, 38.46], [-0.0, 2.57, 38.36], [-3.96, 5.44, 37.76], [-1.45, 4.03, 37.44], [-6.49, 4.03, 37.44], [-1.45, 1.18, 36.79], [-6.49, 1.18, 36.79], [-3.96, 2.6, 36.46], [-0.0, 5.42, 35.86], [-5.95, 2.92, 35.76], [-1.98, 2.93, 35.76], [-3.96, 0.43, 35.65], [-7.93, 3.25, 35.06], [-2.51, 4.67, 34.73], [-5.41, 4.67, 34.73], [-2.51, 1.82, 34.08], [-5.4, 1.82, 34.08], [-7.93, 0.4, 33.75], [-3.96, 3.28, 33.15], [-5.95, 0.07, 33.05], [-1.98, 0.07, 33.05], [-0.0, 2.57, 32.94], [-3.96, 5.44, 32.35], [-1.45, 4.03, 32.02], [-6.49, 4.03, 32.02], [-1.43, 1.19, 31.38], [-6.5, 1.18, 31.38], [-3.96, 2.59, 31.04], [-7.93, 5.41, 30.44], [-5.95, 2.92, 30.36], [-1.98, 2.92, 30.36], [-3.97, 0.43, 30.22], [-7.93, 3.23, 29.61], [-2.42, 4.7, 29.39], [-5.51, 4.7, 29.39], [-2.52, 1.84, 28.68], [-5.41, 1.84, 28.68], [-7.93, 0.4, 28.27], [-3.97, 3.26, 27.67], [-5.93, 0.06, 27.68], [-2.01, 0.06, 27.68], [-7.93, 2.6, 27.53], [-3.97, 5.46, 27.28], [-1.7, 3.95, 26.55], [-6.23, 3.95, 26.55]], "largest_force_eV_per_A": 0.067}, "notes_on_the_results": {"warnings": ["KNbO₃'s bare levels, and so the dipole, are those of its partly filled plane, and may be far from a real surface's. So may the line-up, where the crystals hardly bond."]}, "run_times": ["structure search with the learned potential PET-MAD and D3 (140 atoms): 309 s on 16 vCPUs (AMD EPYC).", "r²SCAN+rVV10 potentials and edges of a bulk crystal in our DFT code, 2 runs (5 to 20 atoms): 8 to 13 s each on 16 vCPUs (AMD EPYC, Intel Xeon).", "HSE06 band edges of a bulk crystal in our DFT code (5 atoms): 6 s on 16 vCPUs (AMD EPYC).", "HSE06 band edges of a bulk crystal in our DFT code (20 atoms): 14 s on 60 vCPUs (AMD EPYC).", "r²SCAN+rVV10 relaxation of a slab in our DFT code, 3 runs (70 to 140 atoms): 67 to 495 s each on 16 vCPUs (AMD EPYC, Intel Xeon).", "r²SCAN+rVV10 single point of a slab in our DFT code, 3 runs (70 to 140 atoms): 37 to 338 s each on 16 vCPUs (AMD EPYC, Intel Xeon)."]}